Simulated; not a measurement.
{"reaction": "Co(CO)2(NO) + CH3OH → CoH(CH3O)(CO)2(NO)", "what": "Oxidative addition in the gas: the metal inserts into the O–H bond of CH3OH.", "about": "One reaction of two uncharged molecules in the gas. The first is a precursor for atomic layer or chemical vapour deposition, a fragment of one or the product of its earlier exchanges, and the other a co-reactant, etchant, by-product or radical that it may meet. Such reactions run where doses overlap, and are only analogues of those on a surface. The reaction was listed by rule, so the same pair may react faster in another way, and its molecules may never have been made. Each is taken as a monomer, though some, such as BH3 and many of Al's, dimerise. Formulas show which atoms are joined, and no multiple bonds.", "method": {"program": "PySCF 2.15.1, in Gaussian basis sets with density fitting. Elements beyond Kr have scalar-relativistic core potentials, and lighter ones no relativity.", "search": "The learned potential OrbMol-v2 searched each molecule's shapes, conformers and spins. It sought the path from random guesses with the bonds half made, and by drawing the free molecules together, and followed each saddle down on both sides. Isomers of one complex are taken to interconvert freely.", "structures": "The lowest few forms of each molecule and the lowest path's saddles were relaxed in ωB97X-D3(BJ), in def2-TZVP with def2-SVP on C and H. So were that path's intermediates, and the reactants' complex and the deepest one where the potential binds them by over 34 kJ/mol, in one whole spin. That functional also gave the harmonic vibrations (by finite differences), the dipoles, the Mayer bond orders and the Hirshfeld charges, whose free atoms are spherical, spin-restricted Hartree–Fock ones.", "energies": "Single points on those structures in def2-TZVPD, with no counterpoise correction. ωB97M-V is the main method, and each molecule has the spin that is lowest in it. Open shells are unrestricted, and so is a singlet saddle, pair's complex or molecule with a partly filled d shell, where ωB97X-D3(BJ) finds that lower. Those states were tested for stability only in that functional, from which the others start. The d⁰ molecules of Cr, Ru and Os were tested too, unless a doubt says otherwise, but are taken as open shells only where all four functionals prefer that by 8 kJ/mol or more, since exact exchange favours it. Other singlet molecules are restricted and untested. r²SCAN has no exact exchange, and usually puts barriers too low. Spin–orbit coupling is left out, but for the levels of free O, OH and halogen atoms, which are from separate first-order PBE0 runs in our DFT code.", "thermal_terms": "Ideal gases at 1 bar, of rigid rotors with unscaled harmonic vibrations, each in one conformer. The entropy of modes under about 100 cm⁻¹ is damped by Grimme's formula. All the methods share these terms.", "rates": "Transition-state theory from the free reactants over each saddle, with Eckart's tunnelling. That is in series with their meeting, as hard spheres 5 Å across, and with the products' parting, by detailed balance with such a meeting (or for a single product, with its falling apart at kT/h). They're forward rates, in the limit of high pressure, with any complex in a steady state. An error of 10 kJ/mol changes one eightfold at 300 °C. The shared entropies' error can be tenfold too, and isn't in the spread."}, "known_errors": ["Against measurements on small molecules, ωB97M-V missed three of our five marks. Its reaction enthalpies are off by 7 kJ/mol on average (8%) in 27 cases with no transition metal, which passed, and by 20 (24%) in 14 with one, which missed. Its 16 rates of abstraction are off threefold on average, which passed. Its 12 other rates are off twentyfold, and their changes between like cases by 106%, which missed. The worst are its only two of transition metals: Ti(NMe2)4 with NH3 is ten million times too slow, for no known reason, and Fe(CO)4 with H2, which changes spin, 20,000 times too fast. Its 20 activation energies are off by 7 kJ/mol (42%), which missed. In that order CCSD(T), which lacks that Ti case, is off by 6%, 16%, elevenfold, eightfold and 21%. Four more cases have no calculated rate. Nearly all the rates are of silanes and germanes, and none is of Mo, W, Ru, Rh or Ir, nor of an exchange between centres, a silylation, an addition to an oxo or a transfer of O.", "In 47 random cases with a rate, most of them small, a separate search from other random starts gave one over ten times higher in 1 (2%), by 300,000 times, and over ten times lower in 2.", "DFT refines only the potential's lowest saddle for a stage, unless that fails. "], "molecules": {"Co(CO)2(NO)": {"spin": "singlet", "charges_e": ["Co +0.10"], "dipole_D": 2.13, "symmetry_number": 1}, "CH3OH": {"spin": "singlet", "reacting_bonds": ["O–H 0.96 Å, order 0.98"], "charges_e": ["O -0.26"], "dipole_D": 1.78, "symmetry_number": 1}, "CoH(CH3O)(CO)2(NO)": {"spin": "singlet", "other_spins_over_it_kJ_mol": {"triplet": {"ωB97M-V": 25.6, "PW6B95-D3(BJ)": 28.2, "PBE0-D3(BJ)": 28.5, "r²SCAN-D4": 48.3}}, "reacting_bonds": ["Co–O 1.84 Å, order 0.83", "Co–H 1.51 Å, order 0.79"], "charges_e": ["Co +0.07"], "dipole_D": 1.87, "symmetry_number": 1}}, "the_parted_bond_in_the_product": "O–H 3.31 Å, order 0.03", "reaction_enthalpy_at_298_K_kJ_mol": {"ωB97M-V": 74.8, "PW6B95-D3(BJ)": 89.0, "PBE0-D3(BJ)": 93.9, "r²SCAN-D4": 71.7, "range": "22.2 kJ/mol, 27% of their mean size", "signs": "agree"}, "of_which_zero_point_kJ_mol": -6.9, "reaction_entropy_at_298_K_J_mol_K": -154.6, "ωB97M-V_reaction_free_energy_at_1_bar_kJ_mol": {"100 °C": 133.0, "200 °C": 148.9, "300 °C": 164.6, "400 °C": 180.2}, "paths": [{"whole_spin": "singlet", "tries": 256, "path": "The lowest found. A lower one may exist.", "stages": [{"saddle_between": "the reactants' complex and the product, by descents in DFT", "imaginary_mode_cm-1": "857i", "enthalpy_over_the_free_reactants_at_298_K_kJ_mol": {"ωB97M-V": 135.1, "PW6B95-D3(BJ)": 140.8, "PBE0-D3(BJ)": 135.7, "r²SCAN-D4": 85.9, "range": "54.9 kJ/mol, 44% of their mean size", "signs": "agree"}, "of_which_zero_point_kJ_mol": -8.1, "entropy_at_298_K_J_mol_K": -163.8, "parting": ["O–H 1.67 Å, order 0.17"], "forming": ["Co–O 1.95 Å, order 0.66", "Co–H 1.45 Å, order 0.66"], "charge_on_the_first_reactants_atoms_e": 0.22, "spin_on_them": -0.07, "structure_Å": "Co 0.00 0.00 0.00; C -1.75 0.65 -0.39; O -2.75 1.07 -0.72; C 0.77 1.50 0.72; O 1.31 2.39 1.16; N -0.09 -1.41 0.95; O -0.01 -2.25 1.73; C 0.24 -0.92 -2.62; H 0.63 -0.78 -3.65; H 0.64 -1.89 -2.24; H -0.86 -1.03 -2.68; O 0.63 0.18 -1.84; H 1.37 -0.26 -0.40"}], "lowest_complexes_found": [{"what": "the reactants' complex", "enthalpy_over_the_free_reactants_at_298_K_kJ_mol": {"ωB97M-V": -61.2, "PW6B95-D3(BJ)": -55.7, "PBE0-D3(BJ)": -58.8, "r²SCAN-D4": -68.2, "range": "12.5 kJ/mol, 21% of their mean size", "signs": "agree"}, "entropy_at_298_K_J_mol_K": -149.9, "parting": ["O–H 0.96 Å, order 0.96"], "forming": ["Co–O 2.17 Å, order 0.23", "Co–H 2.61 Å, order 0.00"], "charge_on_the_first_reactants_atoms_e": -0.2, "spin_on_them": -0.01}]}], "rates": {"°C": [100, 200, 300, 400], "log10_rate_constant_cm3_per_molecule_and_s": {"ωB97M-V": [-33.7, -29.7, -27.0, -25.1], "PW6B95-D3(BJ)": [-34.5, -30.3, -27.5, -25.5], "PBE0-D3(BJ)": [-33.8, -29.8, -27.1, -25.1], "r²SCAN-D4": [-26.9, -24.3, -22.5, -21.3], "range": [7.6, 6.0, 5.0, 4.2]}, "ωB97M-V_log10_chance_per_collision": [-24.4, -20.4, -17.7, -15.9], "ωB97M-V_limited_at_300_°C_by": "a saddle", "ωB97M-V_tunnelling_factor_at_the_highest_saddle": [1.6, 1.4, 1.2, 1.2]}, "doubts": ["A single product has to lose its energy in collisions, so at a reactor's low pressure the rate can be far lower, or the product may fall apart in another way.", "Some of these results are doubtful; see the notes after them."], "notes_on_the_results": {"doubts": ["Co(CO)2(NO) mixes spins (⟨S²⟩ is 1.15 in ωB97M-V, for 0), so one determinant describes it poorly, and nothing was projected out.", "CoH(CH3O)(CO)2(NO) mixes spins (⟨S²⟩ is 0.77 in ωB97M-V, for 0), so one determinant describes it poorly, and nothing was projected out.", "In ωB97X-D3(BJ) CoH(CH3O)(CO)2(NO) has a singlet form at least 52 kJ/mol lower, in which a new H–N bond has formed and a ligand has left the Co, so it may not last.", "The singlet saddle mixes spins (⟨S²⟩ is 0.60 in ωB97M-V, for 0), so one determinant describes it poorly, and nothing was projected out.", "A complex mixes spins (⟨S²⟩ is 1.19 in ωB97M-V, for 0), so one determinant describes it poorly, and nothing was projected out.", "The product's values are for its lowest isomer, whose new ligands are 164° apart. The path may end in a higher isomer that has them side by side, and no way between the two was sought."]}, "run_times": ["search over shapes, conformers and spins, with the learned potential OrbMol-v2, 3 runs (6 to 13 atoms): 12 to 86 s each on 4 vCPUs (AMD EPYC).", "ωB97X-D3(BJ) relaxations and vibrations, and single points in four functionals, in PySCF, 2 runs (7 to 13 atoms): 917 to 5,099 s each on 16 vCPUs (Intel Xeon).", "ωB97X-D3(BJ) relaxations and vibrations, and single points in four functionals, in PySCF (6 atoms): 31 s on 4 vCPUs (AMD EPYC).", "search for a reaction's path, with the learned potential OrbMol-v2, 3 runs (13 atoms): 218 to 638 s each on 16 vCPUs (AMD EPYC, Intel Xeon).", "ωB97X-D3(BJ) saddle search and vibrations, and single points in four functionals, in PySCF (13 atoms): 5,569 s on 8 vCPUs (AMD EPYC).", "ωB97X-D3(BJ) relaxation of a complex, its vibrations, and single points in four functionals, in PySCF (13 atoms): 2,925 s on 8 vCPUs (AMD EPYC)."]}